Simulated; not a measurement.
{"title": "Electromigration through the bulk of Ir: activation energies and diffusion coefficients", "crystal": {"formula": "Ir", "structure": "fcc", "space group": "Fm-3m (225)", "r²SCAN conventional cell's edges in Å, and its angles": [3.845, 3.845, 3.845, 90.0, 90.0, 90.0]}, "method": "Plane-wave PAW DFT in our DFT code, in a periodic cell of 108 sites, at the perfect crystal's lattice at 0 K, with no spin–orbit coupling or zero-point energy. The learned potential PET-MAD proposed the starting structures, and gives none of the values. Structures and vibrations are r²SCAN's, without spin, with 0.25 eV of Gaussian smearing and k-points about 0.19 Å⁻¹ apart. Energies are single points on an interpolated mesh that is three times as fine, extrapolated from 0.15 eV of smearing to none, each with a search for lower electronic and magnetic states at 0.39 Å⁻¹. PBEsol and RPBE take those structures, scaled to their own volumes of the crystal. The smooth cutoff's middle is 570 eV in r²SCAN and 360 eV in the others. Each energy is corrected to zero pressure, by r²SCAN's stress and bulk modulus. Saddles are from climbing-image elastic bands, and each carrier counts only the lowest routes that were found.", "lab_check": "This method missed its lab check. The main method differed from the measured values of 12 energies of vacancies' formation and migration by 12% on average; 5 elements' activation energies of self-diffusion by 3% on average; 5 elements' diffusion coefficients at high temperatures by a factor of 6.9 on average (all too low); 7 tracers' activation energies in compounds by 27% on average (5 too high); and 4 tracers' diffusion coefficients in compounds by a factor of 110 on average (all too low). Those are in Al, Co, Cu, Mo, MoSi2, Ni2Si, Ni3Al, NiAl, TiAl and W, and we found no firm value for Ru, Rh or Ir. Only the compounds' tracers were outside our limits. Compounds were taken as exactly stoichiometric, though a slight excess of one element can move their energies by more than these misses.", "our_tests": "In r²SCAN, in five or six crystals of high symmetry, cells of over twice the size moved 24 single defects' formation energies by 2% on average (0.13 eV at most), and 10 vacancies' barriers by 2% (0.08 eV). One of those cells' 9 searches for an interstitial missed its lowest form, by 0.2 eV. Denser k-points moved such energies by under 1% on average, and prefactors by up to threefold. A second search, on another potential, repeated 20 of 20 defects' barriers, and VASP's single points differed on 13 by under 1% on average (0.04 eV at most). A search can still miss a lower form or route. ", "about": "A current moves atoms by biasing their diffusion, and this gives that diffusion through the bulk, from the listed carriers alone. Their walks' count of parallel paths can be threefold off. A narrow line's surfaces and boundaries are usually faster. An activation energy is the slope of an Arrhenius plot at 300 °C, and includes the carrier's formation. An element's D is its drift speed under a unit force on its atoms, times kT. A tracer's is less by its correlation factor. Defects are dilute and in equilibrium, which a real film may be far from at 400 °C or less. All methods take their entropies from r²SCAN's classical harmonic vibrations, with any under 1.0 THz raised to that, and with an even thermal expansion to first order. Electrons' and spins' entropies are left out. The temperatures stand for a working chip, an accelerated test and the hottest step in making its wiring, at zero pressure. The current's force isn't calculated here.", "by composition": {"pure": {"in any direction": {"each carrier's activation energy at its limiting saddle, eV": {"Ir vacancy": {"r²SCAN": 4.31, "PBEsol": 4.69, "RPBE": 4.05}, "divacancy": {"r²SCAN": 4.87, "PBEsol": 5.43, "RPBE": 4.58}}, "Ir": {"set mainly, in r²SCAN at 300 °C, by the": "Ir vacancy", "activation energy, eV": {"r²SCAN": 4.31, "PBEsol": 4.69, "RPBE": 4.05, "spread": "0.64 eV, or 15% of their mean size"}, "r²SCAN prefactor, cm²/s": 10.0, "r²SCAN activation volume, in atoms' volumes": 0.88, "log10 of D, in cm²/s": {"100 °C": {"r²SCAN": -57.3, "PBEsol": -62.3, "RPBE": -53.7, "spread": 8.6}, "300 °C": {"r²SCAN": -36.9, "PBEsol": -40.2, "RPBE": -34.6, "spread": 5.6}, "400 °C": {"r²SCAN": -31.3, "PBEsol": -34.1, "RPBE": -29.3, "spread": 4.8}}}}}}, "for reference, copper, calculated alike": {"set mainly, in r²SCAN at 300 °C, by the": "Cu vacancy", "activation energy, eV": {"r²SCAN": 1.96, "PBEsol": 2.07, "RPBE": 1.68, "spread": "0.39 eV, or 20% of their mean size"}, "r²SCAN prefactor, cm²/s": 0.05, "r²SCAN activation volume, in atoms' volumes": 0.83, "log10 of D, in cm²/s": {"100 °C": {"r²SCAN": -27.8, "PBEsol": -29.3, "RPBE": -24.1, "spread": 5.2}, "300 °C": {"r²SCAN": -18.6, "PBEsol": -19.5, "RPBE": -16.1, "spread": 3.4}, "400 °C": {"r²SCAN": -16.0, "PBEsol": -16.8, "RPBE": -13.9, "spread": 2.9}}}}